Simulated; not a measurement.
{"formula": "LuNi2SiH", "space_group": "Cmcm", "property": "Bader charges", "method": {"name": "r²SCAN, with Bader's analysis of the density", "program": "our DFT code", "known_error": "In our tests on over 100 crystals, our DFT code's and VASP's mean charges of an element differed by 0.01 e in the median, and by about 0.3 e at most, in perchlorates, where our DFT code's match a calculation with all the electrons."}, "notes": ["A Bader charge is not an oxidation state: in a salt it's usually smaller, and in an alloy it also counts how the atoms share the space.", "Our own script averages the atoms' charges, and gives any maximum of the density on a bond between two like atoms of a non-metal or metalloid to those atoms.", "Electrons between the atoms, as in an electride, count as an atom's unless the density has a maximum there."], "values": {"mean_charges_e": {"Lu": 1.7, "Ni": -0.53, "Si": -0.17, "H": -0.46}, "mean_basin_volumes_Å3": {"Lu": 13.8, "Ni": 13.4, "Si": 13.8, "H": 5.3}}, "structure": {"cell": {"a": 3.67, "b": 9.913, "c": 6.587}, "sites": [["Lu", "4c", 0, 0.4392, 0.25], ["Ni", "8f", 0, 0.164, 0.057], ["Si", "4c", 0, 0.7222, 0.25], ["H", "4a", 0, 0, 0]], "relaxed_in": "r²SCAN", "starting_structure": "a guess, made by putting other elements into another crystal's structure, and relaxing or resizing it with learned potentials"}, "ground_state": {"method": "r²SCAN", "program": "our DFT code", "energy_above_hull_meV_per_atom": 0, "magnetic_order": "none"}, "run_times": {"this_property": ["Our DFT code, r²SCAN single point with Bader charges (10 atoms, 750 k-points): 81 s on 4 vCPUs (Intel Xeon)."]}}